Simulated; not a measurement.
{"material": "amorphous Si₄₆La₂₆Sr₁₈Ti₁₀ oxide", "family": "silicate, aluminate and oxynitride glasses", "design": {"Al": 0, "Mg": 0, "Sr": 18, "La": 26, "Y": 0, "Sc": 0, "Ta": 0, "Ti": 10, "nitrogen": 0}, "nominal_atomic_percent": {"Si": 17.1, "La": 9.66, "Sr": 6.69, "Ti": 3.72, "O": 62.83}, "method": "One small cell of this glass, which a learned potential quenched from the melt. r²SCAN in the DFT code relaxed the atoms without spin, in a cell whose volume the potential had set, and HSE06 was run on the result. A gap lies between a cell's highest filled and lowest empty levels at Γ, so tail and defect states count. The formation energy is from the elements' crystals and O₂ and N₂ molecules, with no correction. The quench is many orders of magnitude faster than any real melt's, and the glass has no hydrogen or pores, so a deposited film may be denser or lighter. This composition may crystallise or unmix when it is really melted.", "check_against_measurements": "None of these values has been checked against measurements.", "atoms_in_the_cell": {"La": 8, "O": 51, "Si": 14, "Sr": 5, "Ti": 3}, "shows_crystalline_order": false, "formation_energy_ev_per_atom": -3.269, "r2scan_gap_ev": 3.886, "hse06_gap_ev": 5.227, "relaxation": {"converged": true, "steps": 9, "energy_change_ev": -0.145, "largest_force_left_ev_per_angstrom": 0.047}, "structure_from_the_learned_potential": {"cubic_cell_side_angstrom": 10.616, "positions_angstrom": {"La": [[6.722, 3.705, 5.485], [0.819, 7.231, 3.356], [8.821, 2.339, 2.245], [7.57, 0.983, 9.588], [10.156, 8.597, 7.161], [5.967, 4.572, 0.356], [1.106, 0.271, 0.528], [6.748, 10.298, 4.677]], "O": [[9.101, 3.686, 5.167], [3.391, 9.863, 6.49], [4.726, 5.171, 7.684], [2.11, 5.226, 7.919], [9.196, 2.307, 7.958], [4.36, 0.74, 8.378], [10.473, 1.591, 4.174], [6.617, 1.619, 1.025], [1.501, 8.325, 5.462], [10.156, 5.401, 7.03], [8.59, 8.427, 5.304], [10.525, 5.456, 1.931], [8.219, 10.332, 2.894], [5.225, 6.294, 1.867], [6.054, 9.826, 6.945], [3.596, 9.166, 3.915], [0.312, 6.846, 8.911], [6.365, 7.819, 4.045], [0.113, 4.261, 9.365], [0.709, 1.736, 9.42], [4.607, 3.13, 1.701], [4.806, 0.635, 2.915], [3.667, 5.223, 10.173], [0.715, 2.279, 1.852], [7.939, 4.626, 1.75], [0.535, 9.261, 9.623], [10.162, 8.827, 1.611], [8.92, 2.724, 10.425], [4.049, 7.346, 5.653], [4.882, 2.458, 6.441], [8.926, 6.778, 0.409], [7.525, 6.024, 5.613], [2.253, 3.067, 3.849], [6.609, 2.331, 3.482], [1.665, 7.279, 0.843], [6.119, 2.697, 8.902], [8.35, 8.274, 8.803], [0.646, 5.361, 4.741], [8.683, 6.786, 3.182], [7.576, 8.975, 0.617], [3.225, 9.86, 1.288], [6.477, 6.776, 9.961], [2.944, 6.309, 3.331], [7.959, 1.298, 5.745], [3.459, 3.089, 8.594], [0.66, 3.142, 6.35], [10.481, 0.219, 6.667], [5.159, 5.0, 4.373], [2.052, 0.492, 3.215], [9.233, 0.371, 0.642], [4.416, 8.675, 8.666]], "Si": [[4.82, 2.312, 8.033], [3.528, 4.761, 8.649], [7.807, 7.196, 4.553], [1.242, 1.94, 3.388], [5.579, 1.974, 2.252], [10.068, 2.763, 9.274], [8.982, 5.834, 1.845], [8.766, 9.705, 1.534], [3.097, 8.611, 5.422], [7.77, 7.687, 10.182], [4.605, 9.879, 7.652], [3.437, 10.348, 2.792], [10.432, 4.417, 5.719], [0.528, 5.387, 8.313]], "Sr": [[3.003, 4.695, 5.474], [6.038, 7.154, 7.368], [2.328, 4.449, 1.694], [4.056, 7.73, 0.22], [1.963, 1.299, 7.363]], "Ti": [[4.787, 6.565, 3.607], [9.676, 1.736, 6.042], [0.233, 7.751, 10.588]]}}, "structure_relaxed_by_dft": {"cubic_cell_side_angstrom": 10.616, "positions_angstrom": {"La": [[6.71, 3.73, 5.485], [0.797, 7.246, 3.389], [8.817, 2.287, 2.27], [7.55, 1.035, 9.571], [10.159, 8.58, 7.175], [5.966, 4.586, 0.379], [1.122, 0.281, 0.541], [6.693, 10.29, 4.648]], "O": [[9.085, 3.655, 5.188], [3.387, 9.888, 6.518], [4.714, 5.166, 7.628], [2.1, 5.244, 7.898], [9.182, 2.307, 7.957], [4.43, 0.747, 8.404], [10.49, 1.586, 4.206], [6.61, 1.668, 1.036], [1.516, 8.338, 5.482], [10.133, 5.405, 7.037], [8.651, 8.363, 5.317], [10.538, 5.46, 1.944], [8.238, 10.315, 2.9], [5.205, 6.309, 1.857], [6.044, 9.815, 6.884], [3.61, 9.217, 3.948], [0.304, 6.828, 8.934], [6.377, 7.839, 4.062], [0.132, 4.225, 9.344], [0.713, 1.711, 9.404], [4.578, 3.137, 1.716], [4.793, 0.647, 2.894], [3.672, 5.214, 10.144], [0.684, 2.288, 1.87], [7.946, 4.597, 1.78], [0.617, 9.225, 9.653], [10.162, 8.796, 1.606], [8.94, 2.715, 10.424], [4.083, 7.383, 5.658], [4.905, 2.445, 6.437], [8.908, 6.735, 0.41], [7.504, 5.998, 5.587], [2.256, 3.054, 3.859], [6.585, 2.331, 3.497], [1.677, 7.285, 0.851], [6.099, 2.763, 8.911], [8.381, 8.291, 8.841], [0.602, 5.373, 4.751], [8.679, 6.767, 3.179], [7.575, 8.93, 0.658], [3.232, 9.81, 1.306], [6.471, 6.777, 9.937], [2.93, 6.333, 3.367], [7.971, 1.27, 5.724], [3.442, 3.092, 8.55], [0.65, 3.145, 6.353], [10.494, 0.217, 6.709], [5.151, 5.029, 4.338], [2.035, 0.502, 3.146], [9.235, 0.347, 0.643], [4.466, 8.707, 8.671]], "Si": [[4.822, 2.33, 8.028], [3.523, 4.764, 8.606], [7.808, 7.185, 4.549], [1.236, 1.947, 3.39], [5.564, 1.994, 2.262], [10.077, 2.74, 9.262], [8.988, 5.813, 1.85], [8.769, 9.68, 1.536], [3.108, 8.63, 5.449], [7.771, 7.672, 10.199], [4.63, 9.9, 7.647], [3.43, 10.353, 2.79], [10.409, 4.409, 5.732], [0.52, 5.378, 8.308]], "Sr": [[2.972, 4.754, 5.437], [6.035, 7.175, 7.352], [2.312, 4.447, 1.686], [4.04, 7.736, 0.177], [1.976, 1.341, 7.291]], "Ti": [[4.787, 6.576, 3.592], [9.662, 1.707, 6.043], [0.256, 7.738, 10.599]]}}, "run_times": ["a learned potential's quench at 7 K/ps in LAMMPS, 4 melts to a run, 4 runs (398 to 401 atoms): 2,965 to 3,030 s each on 4 vCPUs (AMD EPYC).", "a learned potential's quench of 6 small cells in LAMMPS (81 atoms): 294 s on 4 vCPUs (AMD EPYC).", "r²SCAN relaxation, 6 runs (81 to 83 atoms): 55 to 161 s each on 16 vCPUs (Intel Xeon).", "r²SCAN single point, 6 runs (81 to 83 atoms): 8 to 16 s each on 16 vCPUs (Intel Xeon).", "HSE06 single point, 6 runs (81 to 83 atoms): 21 to 38 s each on 16 vCPUs (Intel Xeon)."]}